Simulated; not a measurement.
{"step": "CH2C(CH2)NH* → CH2C(CH2)N* + H*", "face": "η₂-CuAl(001)", "method": "r²SCAN+rVV10 single points in two plane-wave PAW programs, our DFT code and VASP 6.6.1 (at 600 eV, mostly on its GW or hard potentials, with real-space projectors and from a rough start in RPBE), on a saddle and the minima on its two sides, as rev-vdW-DF2 made them from a learned potential's path. They share the slab of 115 atoms, the k-mesh and the smearing. Both values are without spin, so that they can be compared. rev-vdW-DF2 found no moment at the saddle, though r²SCAN may have a lower, magnetic state. The minima needn't be the lowest states of the reactants and products, and a star marks what is adsorbed. This tests the programs, and says nothing of the functional's own error.", "bonded": {"before": "C to 1 Al (×2); N to 1 Al", "top": "C to 1 Al (×2); N to 1 Al; H to 1 Cu", "after": "C to 1 Al (×2); N to 1 Al and 1 Cu; H to 1 Al and 1 Cu"}, "top_above_the_minimum_before_it_eV": {"our DFT code": 1.822, "VASP": 1.82, "difference": "0.002 eV, 0.1% of their mean size"}, "top_above_the_minimum_after_it_eV": {"our DFT code": 0.839, "VASP": 0.844, "difference": "0.005 eV, 0.6% of their mean size"}, "run_times": ["r²SCAN+rVV10 single point on a slab in our DFT code, with a search for lower electronic states, 3 runs (124 atoms): 233 to 505 s each on 16 vCPUs (AMD EPYC, Intel Xeon)."]}